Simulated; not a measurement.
{"series": "Guests in Ti₅Si₃, between the sites", "what_changes": "the guest", "about": "These values are gathered from the members' own records, and the series may have further members that aren't given here. A pair of members is compared in the methods that have both. The methods disagree on it if two put it in opposite orders, each by more than any stated margin, and it's otherwise too close to tell if one is within that margin. Signs are counted likewise. A percentage is null where the mean size is within the margin. Agreement between methods doesn't show that they're right.", "quantities": [{"quantity": "the solution energy from the guest's element, in eV", "methods_and_checks": ["Calculated in the DFT code at 0 K, at r²SCAN's structures, which began from a learned potential's search. The other methods are single points. These solution energies haven't been checked against measurements."], "members": [{"member": "Li", "r²SCAN": 1.98, "PBEsol": 1.88, "RPBE": 1.87, "optB86b-vdW": 1.84}, {"member": "Be", "r²SCAN": 0.84, "PBEsol": 0.74, "RPBE": 0.75, "optB86b-vdW": 0.69}, {"member": "Na", "r²SCAN": 3.71, "PBEsol": 3.65, "RPBE": 3.71, "optB86b-vdW": 3.51}, {"member": "Mg", "r²SCAN": 2.86, "PBEsol": 2.66, "RPBE": 2.68, "optB86b-vdW": 2.58}, {"member": "Al", "note": "In its lowest form the guest has taken a host atom's site, and pushed that atom out.", "r²SCAN": 0.96, "PBEsol": 0.87, "RPBE": 0.84, "optB86b-vdW": 0.79}, {"member": "V", "r²SCAN": 2.54, "PBEsol": 2.37, "RPBE": 2.45, "optB86b-vdW": 2.25}, {"member": "Cr", "r²SCAN": 2.5, "PBEsol": 2.36, "RPBE": 2.46, "optB86b-vdW": 2.28}, {"member": "Mn", "r²SCAN": 1.92, "PBEsol": 1.36, "RPBE": 1.55, "optB86b-vdW": 1.29}, {"member": "Fe", "r²SCAN": 1.56, "PBEsol": 0.81, "RPBE": 1.09, "optB86b-vdW": 0.78}, {"member": "Co", "r²SCAN": 0.7, "PBEsol": 0.35, "RPBE": 0.53, "optB86b-vdW": 0.31}, {"member": "Ni", "r²SCAN": 0.45, "PBEsol": 0.35, "RPBE": 0.47, "optB86b-vdW": 0.29}, {"member": "Cu", "r²SCAN": 1.38, "PBEsol": 1.26, "RPBE": 1.31, "optB86b-vdW": 1.19}, {"member": "Zn", "r²SCAN": 1.3, "PBEsol": 1.16, "RPBE": 1.29, "optB86b-vdW": 1.11}, {"member": "Ga", "note": "In its lowest form the guest has taken a host atom's site, and pushed that atom out.", "r²SCAN": 0.52, "PBEsol": 0.38, "RPBE": 0.53, "optB86b-vdW": 0.37}, {"member": "Ge", "note": "In its lowest form the guest has taken a host atom's site, and pushed that atom out.", "r²SCAN": -0.1, "PBEsol": -0.36, "RPBE": -0.08, "optB86b-vdW": -0.31}, {"member": "Nb", "note": "In its lowest form the guest has taken a host atom's site, and pushed that atom out.", "r²SCAN": 2.98, "PBEsol": 2.71, "RPBE": 2.79, "optB86b-vdW": 2.68}, {"member": "Mo", "note": "In its lowest form the guest has taken a host atom's site, and pushed that atom out. Its own record lists a doubt.", "r²SCAN": 2.81, "PBEsol": 2.57, "RPBE": 2.55, "optB86b-vdW": 2.44}, {"member": "Ru", "r²SCAN": 1.08, "PBEsol": 1.11, "RPBE": 1.11, "optB86b-vdW": 1.02}, {"member": "Rh", "r²SCAN": 0.26, "PBEsol": 0.32, "RPBE": 0.34, "optB86b-vdW": 0.24}, {"member": "Ag", "note": "In its lowest form the guest has taken a host atom's site, and pushed that atom out.", "r²SCAN": 2.58, "PBEsol": 2.26, "RPBE": 2.36, "optB86b-vdW": 2.22}, {"member": "Cd", "note": "In its lowest form the guest has taken a host atom's site, and pushed that atom out.", "r²SCAN": 2.52, "PBEsol": 2.27, "RPBE": 2.43, "optB86b-vdW": 2.23}, {"member": "In", "note": "In its lowest form the guest has taken a host atom's site, and pushed that atom out.", "r²SCAN": 1.79, "PBEsol": 1.64, "RPBE": 1.87, "optB86b-vdW": 1.65}, {"member": "Sn", "note": "In its lowest form the guest has taken a host atom's site, and pushed that atom out.", "r²SCAN": 1.03, "PBEsol": 0.85, "RPBE": 1.06, "optB86b-vdW": 0.87}, {"member": "Sb", "note": "In its lowest form the guest has taken a host atom's site, and pushed that atom out.", "r²SCAN": 0.6, "PBEsol": 0.34, "RPBE": 0.65, "optB86b-vdW": 0.42}, {"member": "Ta", "note": "In its lowest form the guest has taken a host atom's site, and pushed that atom out.", "r²SCAN": 3.05, "PBEsol": 2.76, "RPBE": 2.87, "optB86b-vdW": 2.75}, {"member": "W", "note": "In its lowest form the guest has taken a host atom's site, and pushed that atom out.", "r²SCAN": 3.14, "PBEsol": 2.86, "RPBE": 2.85, "optB86b-vdW": 2.73}, {"member": "Re", "note": "A structure with a host atom further away lies about 0.3 eV lower, and isn't counted. Its own record lists a doubt.", "r²SCAN": 2.54, "PBEsol": 2.43, "RPBE": 2.43, "optB86b-vdW": 2.28}, {"member": "Os", "note": "A structure with a host atom further away lies about 0.2 eV lower, and isn't counted. Its own record lists a doubt.", "r²SCAN": 1.8, "PBEsol": 1.81, "RPBE": 1.79, "optB86b-vdW": 1.67}, {"member": "Ir", "r²SCAN": 0.49, "PBEsol": 0.6, "RPBE": 0.56, "optB86b-vdW": 0.47}, {"member": "Pt", "r²SCAN": 0.19, "PBEsol": 0.24, "RPBE": 0.23, "optB86b-vdW": 0.14}, {"member": "Au", "note": "In its lowest form the guest has taken a host atom's site, and pushed that atom out.", "r²SCAN": 1.35, "PBEsol": 1.14, "RPBE": 1.23, "optB86b-vdW": 1.09}], "agreement": {"margin": 0.05, "PBEsol against r²SCAN": {"on_each_member's_sign": {"agree": 31, "disagree": 0}, "on_each_pair's_order": {"agree": 424, "disagree": 10, "too_close_to_tell": 31}, "mean_difference": -0.18, "mean_absolute_difference_as_percent_of_the_mean_size": 11.8, "mean_absolute_difference_in_changes_between_members_as_percent_of_their_mean_size": 15.1}, "RPBE against r²SCAN": {"on_each_member's_sign": {"agree": 31, "disagree": 0}, "on_each_pair's_order": {"agree": 435, "disagree": 8, "too_close_to_tell": 22}, "mean_difference": -0.089, "mean_absolute_difference_as_percent_of_the_mean_size": 7.0, "mean_absolute_difference_in_changes_between_members_as_percent_of_their_mean_size": 12.4}, "optB86b-vdW against r²SCAN": {"on_each_member's_sign": {"agree": 31, "disagree": 0}, "on_each_pair's_order": {"agree": 431, "disagree": 11, "too_close_to_tell": 23}, "mean_difference": -0.241, "mean_absolute_difference_as_percent_of_the_mean_size": 14.5, "mean_absolute_difference_in_changes_between_members_as_percent_of_their_mean_size": 13.9}}}, {"quantity": "the migration barrier as an interstitial, along the easiest direction, in eV", "methods_and_checks": ["Calculated in the DFT code at 0 K, at r²SCAN's structures, which began from a learned potential's search. The other methods are single points. Interstitials' barriers in compounds haven't been checked against measurements."], "members": [{"member": "Li", "r²SCAN": 0.2, "PBEsol": 0.22, "RPBE": 0.28, "optB86b-vdW": 0.23}, {"member": "Be", "r²SCAN": 1.41, "PBEsol": 1.36, "RPBE": 1.39, "optB86b-vdW": 1.34}, {"member": "Na", "r²SCAN": 0.62, "PBEsol": 0.66, "RPBE": 0.69, "optB86b-vdW": 0.66}, {"member": "Mg", "r²SCAN": 0.97, "PBEsol": 1.0, "RPBE": 1.05, "optB86b-vdW": 0.99}, {"member": "Al", "note": "In its lowest form the guest has taken a host atom's site, and pushed that atom out.", "r²SCAN": 2.2, "PBEsol": 2.05, "RPBE": 2.13, "optB86b-vdW": 2.04}, {"member": "V", "r²SCAN": 0.31, "PBEsol": 0.4, "RPBE": 0.39, "optB86b-vdW": 0.4}, {"member": "Cr", "note": "Its own record lists a doubt.", "r²SCAN": 0.44, "PBEsol": 0.12, "RPBE": 0.12, "optB86b-vdW": 0.08}, {"member": "Mn", "r²SCAN": 0.27, "PBEsol": 0.31, "RPBE": 0.2, "optB86b-vdW": 0.26}, {"member": "Fe", "r²SCAN": 0.24, "PBEsol": 0.34, "RPBE": 0.22, "optB86b-vdW": 0.3}, {"member": "Co", "r²SCAN": 0.52, "PBEsol": 0.46, "RPBE": 0.41, "optB86b-vdW": 0.44}, {"member": "Ni", "r²SCAN": 0.37, "PBEsol": 0.32, "RPBE": 0.26, "optB86b-vdW": 0.3}, {"member": "Cu", "r²SCAN": 0.15, "PBEsol": 0.2, "RPBE": 0.26, "optB86b-vdW": 0.22}, {"member": "Zn", "r²SCAN": 0.99, "PBEsol": 1.01, "RPBE": 1.03, "optB86b-vdW": 1.0}, {"member": "Ga", "note": "In its lowest form the guest has taken a host atom's site, and pushed that atom out.", "r²SCAN": 1.99, "PBEsol": 1.91, "RPBE": 1.96, "optB86b-vdW": 1.9}, {"member": "Ge", "note": "In its lowest form the guest has taken a host atom's site, and pushed that atom out.", "r²SCAN": 2.5, "PBEsol": 2.47, "RPBE": 2.41, "optB86b-vdW": 2.42}, {"member": "Nb", "note": "In its lowest form the guest has taken a host atom's site, and pushed that atom out.", "r²SCAN": 0.87, "PBEsol": 0.82, "RPBE": 0.89, "optB86b-vdW": 0.78}, {"member": "Mo", "note": "In its lowest form the guest has taken a host atom's site, and pushed that atom out. Its own record lists a doubt.", "r²SCAN": 0.51, "PBEsol": 0.49, "RPBE": 0.6, "optB86b-vdW": 0.52}, {"member": "Ru", "r²SCAN": 0.45, "PBEsol": 0.42, "RPBE": 0.38, "optB86b-vdW": 0.38}, {"member": "Rh", "note": "Its own record lists a doubt.", "r²SCAN": 0.64, "PBEsol": 0.6, "RPBE": 0.54, "optB86b-vdW": 0.57}, {"member": "Ag", "note": "In its lowest form the guest has taken a host atom's site, and pushed that atom out.", "r²SCAN": 0.17, "PBEsol": 0.29, "RPBE": 0.38, "optB86b-vdW": 0.31}, {"member": "Cd", "note": "In its lowest form the guest has taken a host atom's site, and pushed that atom out. Its own record lists a doubt.", "r²SCAN": 1.2, "PBEsol": 1.24, "RPBE": 1.33, "optB86b-vdW": 1.24}, {"member": "In", "note": "In its lowest form the guest has taken a host atom's site, and pushed that atom out. Its own record lists a doubt.", "r²SCAN": 2.32, "PBEsol": 2.26, "RPBE": 2.3, "optB86b-vdW": 2.24}, {"member": "Sn", "note": "In its lowest form the guest has taken a host atom's site, and pushed that atom out. Its own record lists a doubt.", "r²SCAN": 2.94, "PBEsol": 2.87, "RPBE": 2.84, "optB86b-vdW": 2.83}, {"member": "Sb", "note": "In its lowest form the guest has taken a host atom's site, and pushed that atom out.", "r²SCAN": 3.06, "PBEsol": 3.03, "RPBE": 2.91, "optB86b-vdW": 2.95}, {"member": "Ta", "note": "In its lowest form the guest has taken a host atom's site, and pushed that atom out.", "r²SCAN": 1.17, "PBEsol": 1.09, "RPBE": 1.17, "optB86b-vdW": 1.02}, {"member": "W", "note": "In its lowest form the guest has taken a host atom's site, and pushed that atom out.", "r²SCAN": 0.9, "PBEsol": 0.83, "RPBE": 0.99, "optB86b-vdW": 0.86}, {"member": "Re", "note": "A structure with a host atom further away lies about 0.3 eV lower, and isn't counted. Its own record lists a doubt.", "r²SCAN": 0.32, "PBEsol": 0.29, "RPBE": 0.34, "optB86b-vdW": 0.31}, {"member": "Os", "note": "A structure with a host atom further away lies about 0.2 eV lower, and isn't counted. Its own record lists a doubt.", "r²SCAN": 0.11, "PBEsol": 0.09, "RPBE": 0.07, "optB86b-vdW": 0.07}, {"member": "Ir", "note": "Its own record lists a doubt.", "r²SCAN": 0.44, "PBEsol": 0.4, "RPBE": 0.36, "optB86b-vdW": 0.38}, {"member": "Pt", "r²SCAN": 0.45, "PBEsol": 0.46, "RPBE": 0.41, "optB86b-vdW": 0.44}, {"member": "Au", "note": "In its lowest form the guest has taken a host atom's site, and pushed that atom out.", "r²SCAN": 0.51, "PBEsol": 0.62, "RPBE": 0.56, "optB86b-vdW": 0.59}], "agreement": {"margin": 0.05, "PBEsol against r²SCAN": {"on_each_member's_sign": {"agree": 31, "disagree": 0}, "on_each_pair's_order": {"agree": 418, "disagree": 9, "too_close_to_tell": 38}, "mean_difference": -0.0197, "mean_absolute_difference_as_percent_of_the_mean_size": 6.7, "mean_absolute_difference_in_changes_between_members_as_percent_of_their_mean_size": 9.7}, "RPBE against r²SCAN": {"on_each_member's_sign": {"agree": 31, "disagree": 0}, "on_each_pair's_order": {"agree": 405, "disagree": 15, "too_close_to_tell": 45}, "mean_difference": -0.0119, "mean_absolute_difference_as_percent_of_the_mean_size": 8.6, "mean_absolute_difference_in_changes_between_members_as_percent_of_their_mean_size": 12.7}, "optB86b-vdW against r²SCAN": {"on_each_member's_sign": {"agree": 31, "disagree": 0}, "on_each_pair's_order": {"agree": 414, "disagree": 9, "too_close_to_tell": 42}, "mean_difference": -0.0377, "mean_absolute_difference_as_percent_of_the_mean_size": 8.0, "mean_absolute_difference_in_changes_between_members_as_percent_of_their_mean_size": 11.2}}}]}